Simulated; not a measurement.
{"reaction": "SiHCl3 + BBr3 → SiBrCl3 + BHBr2", "what": "Exchange of ligands in the gas: H on Si changes places with Br on the B of BBr3.", "about": "One reaction of two uncharged molecules in the gas. The first is a precursor for atomic layer or chemical vapour deposition, a fragment of one or the product of its earlier exchanges, and the other a co-reactant, etchant, by-product or radical that it may meet. Such reactions run where doses overlap, and are only analogues of those on a surface. The reaction was listed by rule, so the same pair may react faster in another way, and its molecules may never have been made. Each is taken as a monomer, though some, such as BH3 and many of Al's, dimerise. Formulas show which atoms are joined, and no multiple bonds.", "method": {"program": "PySCF 2.15.1, in Gaussian basis sets with density fitting. Elements beyond Kr have scalar-relativistic core potentials, and lighter ones no relativity.", "search": "The learned potential OrbMol-v2 searched each molecule's shapes, conformers and spins. It sought the path from random guesses with the bonds half made, and by drawing the free molecules together, and followed each saddle down on both sides. Isomers of one complex are taken to interconvert freely.", "structures": "The lowest few forms of each molecule and the lowest path's saddles were relaxed in ωB97X-D3(BJ), in def2-TZVP with def2-SVP on C and H. So were that path's intermediates, and the reactants' complex and the deepest one where the potential binds them by over 34 kJ/mol, in one whole spin. That functional also gave the harmonic vibrations (by finite differences), the dipoles, the Mayer bond orders and the Hirshfeld charges, whose free atoms are spherical, spin-restricted Hartree–Fock ones.", "energies": "Single points on those structures in def2-TZVPD, with no counterpoise correction. ωB97M-V is the main method, and each molecule has the spin that is lowest in it. Open shells are unrestricted, and so is a singlet saddle, pair's complex or molecule with a partly filled d shell, where ωB97X-D3(BJ) finds that lower. Those states were tested for stability only in that functional, from which the others start. The d⁰ molecules of Cr, Ru and Os were tested too, unless a doubt says otherwise, but are taken as open shells only where all four functionals prefer that by 8 kJ/mol or more, since exact exchange favours it. Other singlet molecules are restricted and untested. r²SCAN has no exact exchange, and usually puts barriers too low. Spin–orbit coupling is left out, but for the levels of free O, OH and halogen atoms, which are from separate first-order PBE0 runs in our DFT code.", "CCSD(T)": "On restricted Hartree–Fock orbitals with a frozen core, in def2-TZVPP, plus MP2's change on going to def2-QZVPP. It isn't extrapolated to a complete basis. Transition metals' outer s and p shells, and the d shells of Ga to Br and In to I, are correlated in these valence bases with no counterpoise correction, which overbinds their saddles and complexes (by up to 26 kJ/mol, or 39%, in a few tests in MP2).", "thermal_terms": "Ideal gases at 1 bar, of rigid rotors with unscaled harmonic vibrations, each in one conformer. The entropy of modes under about 100 cm⁻¹ is damped by Grimme's formula. All the methods share these terms.", "rates": "Transition-state theory from the free reactants over each saddle, with Eckart's tunnelling. That is in series with their meeting, as hard spheres 5 Å across, and with the products' parting, by detailed balance with such a meeting (or for a single product, with its falling apart at kT/h). They're forward rates, in the limit of high pressure, with any complex in a steady state. An error of 10 kJ/mol changes one eightfold at 300 °C. The shared entropies' error can be tenfold too, and isn't in the spread."}, "known_errors": ["Against measurements on small molecules, ωB97M-V missed three of our five marks. Its reaction enthalpies are off by 7 kJ/mol on average (8%) in 27 cases with no transition metal, which passed, and by 20 (24%) in 14 with one, which missed. Its 16 rates of abstraction are off threefold on average, which passed. Its 12 other rates are off twentyfold, and their changes between like cases by 106%, which missed. The worst are its only two of transition metals: Ti(NMe2)4 with NH3 is ten million times too slow, for no known reason, and Fe(CO)4 with H2, which changes spin, 20,000 times too fast. Its 20 activation energies are off by 7 kJ/mol (42%), which missed. In that order CCSD(T), which lacks that Ti case, is off by 6%, 16%, elevenfold, eightfold and 21%. Four more cases have no calculated rate. Nearly all the rates are of silanes and germanes, and none is of Mo, W, Ru, Rh or Ir, nor of an exchange between centres, a silylation, an addition to an oxo or a transfer of O.", "In 47 random cases with a rate, most of them small, a separate search from other random starts gave one over ten times higher in 1 (2%), by 300,000 times, and over ten times lower in 2.", "DFT refines only the potential's lowest saddle for a stage, unless that fails. "], "molecules": {"SiHCl3": {"spin": "singlet", "reacting_bonds": ["Si–H 1.47 Å, order 0.94"], "charges_e": ["Si +0.35"], "dipole_D": 0.83, "symmetry_number": 3}, "BBr3": {"spin": "singlet", "reacting_bonds": ["B–Br 1.89 Å, order 1.38"], "charges_e": ["B +0.09"], "dipole_D": 0.0, "symmetry_number": 6}, "SiBrCl3": {"spin": "singlet", "reacting_bonds": ["Si–Br 2.18 Å, order 1.25"], "charges_e": ["Si +0.32"], "dipole_D": 0.09, "symmetry_number": 3}, "BHBr2": {"spin": "singlet", "reacting_bonds": ["B–H 1.19 Å, order 0.99"], "charges_e": ["B +0.12"], "dipole_D": 0.44, "symmetry_number": 2}}, "reaction_enthalpy_at_298_K_kJ_mol": {"ωB97M-V": -19.0, "PW6B95-D3(BJ)": -17.7, "PBE0-D3(BJ)": -16.5, "r²SCAN-D4": -16.0, "CCSD(T)": -16.0, "range": "3.0 kJ/mol, 18% of their mean size", "signs": "agree"}, "of_which_zero_point_kJ_mol": 1.1, "reaction_entropy_at_298_K_J_mol_K": 7.0, "ωB97M-V_reaction_free_energy_at_1_bar_kJ_mol": {"100 °C": -21.5, "200 °C": -22.1, "300 °C": -22.7, "400 °C": -23.3}, "paths": [{"whole_spin": "singlet", "tries": 192, "path": "The lowest found. A lower one may exist.", "stages": [{"saddle_between": "the reactants' complex and the products' complex, by descents in DFT", "imaginary_mode_cm-1": "84i", "enthalpy_over_the_free_reactants_at_298_K_kJ_mol": {"ωB97M-V": 105.0, "PW6B95-D3(BJ)": 96.3, "PBE0-D3(BJ)": 88.1, "r²SCAN-D4": 98.4, "CCSD(T)": 109.6, "range": "21.5 kJ/mol, 22% of their mean size", "signs": "agree"}, "of_which_zero_point_kJ_mol": 4.6, "entropy_at_298_K_J_mol_K": -171.8, "parting": ["Si–H 1.66 Å, order 0.46", "B–Br 2.04 Å, order 0.90"], "forming": ["Si–Br 2.53 Å, order 0.58", "B–H 1.28 Å, order 0.50"], "other_bonds_between_the_two": ["Si–B 2.48 Å, order 0.17"], "charge_on_the_first_reactants_atoms_e": 0.09, "structure_Å": "Cl 0.00 0.00 0.00; Si 0.55 1.96 -0.04; H 0.68 3.40 0.76; Cl 2.50 1.81 0.53; Cl 0.45 2.75 -1.89; Br 0.16 3.02 3.29; B -0.30 3.68 1.53; Br -0.51 5.59 1.25; Br -1.80 2.59 0.67"}]}], "rates": {"°C": [100, 200, 300, 400], "log10_rate_constant_cm3_per_molecule_and_s": {"ωB97M-V": [-30.2, -27.0, -24.9, -23.4], "PW6B95-D3(BJ)": [-29.0, -26.0, -24.1, -22.7], "PBE0-D3(BJ)": [-27.8, -25.1, -23.4, -22.1], "r²SCAN-D4": [-29.3, -26.3, -24.3, -22.9], "CCSD(T)": [-30.8, -27.5, -25.3, -23.8], "range": [3.0, 2.4, 1.9, 1.7]}, "ωB97M-V_log10_chance_per_collision": [-20.6, -17.4, -15.4, -13.9], "ωB97M-V_limited_at_300_°C_by": "a saddle", "ωB97M-V_tunnelling_factor_at_the_highest_saddle": [1.0, 1.0, 1.0, 1.0]}, "run_times": ["search over shapes, conformers and spins, with the learned potential OrbMol-v2, 4 runs (4 to 5 atoms): 13 to 15 s each on 4 vCPUs (AMD EPYC).", "ωB97X-D3(BJ) relaxations and vibrations, and single points in four functionals, in PySCF, 3 runs (4 to 5 atoms): 83 to 165 s each on 8 vCPUs (AMD EPYC, Intel Xeon).", "ωB97X-D3(BJ) relaxations and vibrations, and single points in four functionals, in PySCF (4 atoms): 90 s on 4 vCPUs (AMD EPYC).", "search for a reaction's path, with the learned potential OrbMol-v2, 2 runs (9 atoms): 132 to 146 s each on 16 vCPUs (AMD EPYC, Intel Xeon).", "ωB97X-D3(BJ) saddle search and vibrations, and single points in four functionals, in PySCF (9 atoms): 2,437 s on 16 vCPUs (AMD EPYC).", "CCSD(T) in a triple-zeta basis, and MP2 in that and a quadruple-zeta one, in PySCF (9 atoms): 3,103 s on 32 vCPUs (AMD EPYC).", "CCSD(T) in a triple-zeta basis, and MP2 in that and a quadruple-zeta one, in PySCF (5 atoms): 143 s on 4 vCPUs (AMD EPYC).", "CCSD(T) in a triple-zeta basis, and MP2 in that and a quadruple-zeta one, in PySCF, 3 runs (4 to 5 atoms): 49 to 267 s each on 8 vCPUs (AMD EPYC)."]}